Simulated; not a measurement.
{"formula": "Y3(BO3)S3", "space_group": "P-1", "property": "lattice thermal conductivity", "of": {"temperature_K": 300}, "method": {"name": "the phonons' Boltzmann equation with three-phonon, four-phonon and isotope scattering, and wave-like tunnelling between branches, on forces from r²SCAN", "program": "The DFT code, phono3py 4.13 and FourPhonon 1.3, with our own scripts for the force constants", "known_error": "In our test of r²SCAN near 300 K on 44 crystals that are bonded in three dimensions, it lay typically 13% above single crystals' measured values and 50% above polycrystals', and one in ten was off by a factor of 2."}, "notes": ["The crystal is taken as perfectly ordered, and any mixing of its elements on one kind of site, as in a solid solution, would usually lower the conductivity, and greatly if their masses differ widely.", "The conductivity is a mean over directions, for the perfect lattice as it is at 0 K, whether or not that survives to this temperature.", "The force constants were fitted to the forces in 142 randomly displaced supercells, with Born charges found by perturbation theory with r²SCAN.", "The strongest bonds set the cubic forces' share, which says little of a loosely held atom.", "The carriers' medians are weighted by the heat that each mode carries, and that of the free path needn't be the product of the other two. These medians follow whichever modes still carry the heat, so more scattering can raise them.", "Branches are counted from the lowest at each wavevector.", "The phonons' mesh has 385 wavevectors, and a listed mode's share of the heat is that of all its equivalent wavevectors together. The modes nearest Γ also stand for the longer waves that the mesh misses, so their shares, and those of the lowest frequencies, depend on the mesh.", "Tunnelling between branches is in the conductivity, and is left out of the shares of the heat and of the medians.", "An element's sites are numbered in the order in which the structure lists them.", "Wavevectors q are in the reciprocal axes of the conventional cell.", "The remaining notes are on the crystal's structure and ground state.", "The gap in r²SCAN is typically 20 to 30% too narrow, by our tests."], "structure": {"cell": {"a": 3.924, "b": 7.533, "c": 11.094, "alpha": 91.28, "beta": 91.25, "gamma": 90.41}, "sites": [["Y", "2i", 0.2307, 0.1287, 0.1784], ["Y", "2i", 0.2269, 0.7364, 0.5064], ["Y", "2i", 0.2633, 0.64, 0.1483], ["B", "2i", 0.3912, 0.0616, 0.6466], ["O", "2i", 0.2655, 0.1333, 0.5424], ["O", "2i", 0.277, 0.9006, 0.6865], ["O", "2i", 0.3182, 0.8625, 0.3021], ["S", "2i", 0.2376, 0.1257, 0.9178], ["S", "2i", 0.2511, 0.4425, 0.3601], ["S", "2i", 0.2528, 0.6164, 0.8954]], "relaxed_in": "r²SCAN", "starting_structure": "a guess, made by putting other elements into another crystal's structure, and relaxing or resizing it with learned potentials"}, "values": {"conductivity_W_per_m_K": 3.2, "conductivity_by_axis_W_per_m_K": {"a": 3.7, "b": 2.7, "c": 3.0}, "principal_conductivities_W_per_m_K": [2.6, 3.1, 3.8], "isotopically_pure_conductivity_W_per_m_K": 3.2, "conductivity_in_100_nm_grains_W_per_m_K": 2.3, "conductivity_by_axis_within_one_100_nm_grain_W_per_m_K": {"a": 2.8, "b": 1.9, "c": 2.2}, "frequency_below_which_heat_is_carried_in_100_nm_grains_cm-1": {"50%": 73, "90%": 174}, "percent_of_heat_by_the_lowest_three_branches_in_100_nm_grains": 58, "lattice_thermal_diffusivity_mm2_per_s": 1.6, "isochoric_heat_capacity_MJ_per_m3_K": 1.98, "heat_carriers": {"median_free_path_nm": 30, "median_speed_km_per_s": 3.1, "median_lifetime_ps": 8.2, "percent_of_heat_capacity_that_carries_half_the_heat": 0.57}, "frequency_below_which_heat_is_carried_cm-1": {"50%": 58, "90%": 153}, "percent_of_heat_by_frequency_cm-1": {"0 to 25": 6, "25 to 50": 34, "50 to 75": 25, "75 to 100": 11, "100 to 125": 7, "125 to 150": 7, "150 to 175": 4, "175 to 200": 2, "200 to 225": 1, "over 225": 4}, "percent_of_heat_by_branch": {"1": 20, "2": 22, "3": 26, "4": 4, "5": 4, "6": 1, "7 to 60": 22}, "modes_that_carry_the_most_heat": [{"branch": 3, "at": "q = (0, 1/7, 0)", "equivalent_wavevectors": 2, "frequency_cm-1": 40, "speed_km_per_s": 6.2, "lifetime_ps": 30, "percent_of_heat": 4.7}, {"branch": 3, "at": "q = (1/11, 0, 0)", "equivalent_wavevectors": 2, "frequency_cm-1": 48, "speed_km_per_s": 6.1, "lifetime_ps": 20, "percent_of_heat": 3.7}, {"branch": 3, "at": "q = (0, 0, 1/5)", "equivalent_wavevectors": 2, "frequency_cm-1": 37, "speed_km_per_s": 6.1, "lifetime_ps": 23, "percent_of_heat": 3.2}, {"branch": 2, "at": "q = (0, 0, 1/5)", "equivalent_wavevectors": 2, "frequency_cm-1": 22, "speed_km_per_s": 3.7, "lifetime_ps": 41, "percent_of_heat": 2.0}, {"branch": 3, "at": "q = (1/11, 0, 1/5)", "equivalent_wavevectors": 2, "frequency_cm-1": 66, "speed_km_per_s": 6.2, "lifetime_ps": 13, "percent_of_heat": 2.0}, {"branch": 1, "at": "q = (0, 0, 1/5)", "equivalent_wavevectors": 2, "frequency_cm-1": 20, "speed_km_per_s": 3.5, "lifetime_ps": 38, "percent_of_heat": 1.7}, {"branch": 3, "at": "q = (0, 1/7, −1/5)", "equivalent_wavevectors": 2, "frequency_cm-1": 56, "speed_km_per_s": 6.0, "lifetime_ps": 13, "percent_of_heat": 1.6}, {"branch": 2, "at": "q = (0, 1/7, 0)", "equivalent_wavevectors": 2, "frequency_cm-1": 21, "speed_km_per_s": 3.4, "lifetime_ps": 33, "percent_of_heat": 1.5}], "heat_capacity_weighted_anharmonic_linewidth_percent_of_frequency": 2.1, "cubic_forces_at_classical_thermal_displacements_percent_of_harmonic": 14, "four_phonon_percent_of_heat_carrying_phonons_scattering": 6, "tunnelling_percent_of_conductivity": 11}, "ground_state": {"method": "r²SCAN", "program": "dft", "energy_above_hull_meV_per_atom": 15, "magnetic_order": "none"}, "notes_on_the_results": {"notes": ["The direction of the lowest principal value lies 32° from the normal to a and c.", "The conductivity would be 6% higher without four-phonon scattering, and unchanged in the relaxation-time approximation.", "Our own correction for the longest sound waves, which phono3py's mesh samples poorly, gives 15% of the conductivity.", "The grains' walls are taken to scatter every phonon. The conductivity in grains includes 0.34 W/(m K) of tunnelling, which was calculated again with the walls' scattering added to the modes' widths. The values by axis within one grain include tunnelling.", "Tunnelling isn't calculated again for the mean values without four-phonon scattering and with one isotope of each element, but is held at 0.34 W/(m K).", "By the fitted force constants, the lowest optical mode at Γ is 84 cm⁻¹, with 69% of its kinetic energy on Y (37% on Y2 and 21% on Y3) and 20% on S; and the lowest mode of the waves that double the cell, at q = (0, 0, 1/2), is 47 cm⁻¹, moving the atoms mostly along b, with 63% of its kinetic energy on Y (41% on Y2 and 14% on Y1), 18% on O and 15% on S (13% on S2). A mode can be low because its atoms are heavy, so these shares needn't show which atom is held most loosely.", "A separate calculation of its harmonic spectrum, by frozen waves, found no imaginary mode at its own wavevectors."]}, "run_times": {"this_property": ["Drawing of randomly displaced supercells: 3 s on 4 vCPUs (AMD EPYC).", "r²SCAN single point, 146 runs: from 7 s (60 atoms, 2×2×2 k-mesh) to 87 s (60 atoms, 10 k-points) on 16 vCPUs, summing to 67 min.", "r²SCAN DFPT permittivity and Born charges with their ground state (20 atoms, 48 k-points, further k-points of its own for the field's response): 74 s on 16 vCPUs (Intel Xeon).", "phono3py and FourPhonon, phonon Boltzmann transport with three-phonon scattering and randomly sampled four-phonon processes, after a fit of force constants to given forces (20 atoms, 385 three-phonon q-points): 12 min on 16 vCPUs (AMD EPYC).", "Together these used 22 vCPU-hours."]}}